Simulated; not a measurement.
{"material": "Fd-3m YNi₂(111) on Ibam SiSe₂(010)", "family": "metals on semiconductors and insulators", "design": {"substrate": "SiSe2", "film": "YNi2", "fit": 1}, "method": "One abrupt interface between two stoichiometric slabs in vacuum, at 0 K, with the film strained to the substrate. Indices are on the axes of each space group's standard setting. Each crystal was relaxed beforehand in r²SCAN+rVV10 in VASP. The learned potential PET-MAD ranked its faces and endings, and with D3 chose the arrangement, and but for magnetic metals and some other magnets set the film's thinning and inner displacements and each slab's far face, which DFT holds as they are. r²SCAN+rVV10 in our DFT code (PAW, 480 eV, dipole correction) relaxed up to 6 Å on each side of the interface, and the same atoms of each slab alone, for up to three pairs of endings. The values are those of the pair with the highest work of separation less the cost of its two cuts, which is the potential's less what the bare slabs gain in DFT. Band edges are those of the unstrained bulk crystals in HSE06, plus any spin–orbit shift from r²SCAN in VASP, lined up by the atoms' potentials in each slab's middle, and followed to the interface along any field there.", "check_against_measurements": {"summary": "The barriers were compared with published measurements on 249 pairs, whatever face was measured and with a pair's two barriers related by its measured gap, and were 0.45 eV off for electrons and 0.53 for holes (root mean square), with the largest misses on wide gaps. Their differences between two substrates under one metal beat predicting none, though for electrons only narrowly without the gaps of over 5 eV, but those between two metals on one substrate didn't: they were 0.44 eV off against 0.38, though 70% of those measured at 0.2 eV or more had the right sign. The works were compared with those of 62 pairs, mostly from liquid drops on ceramics or glass and then raised by 28% (the median by which the solid metals' calculated surface energies exceed their liquids' measured surface tensions), and were 0.76 J/m² too high on average, most of all on nitrides, SiC and diamond, and their differences were worse than predicting none (1.04 against 0.54 J/m²). The dipole is unchecked. Where two metals' barriers were calculated to differ by 0.65 eV or more, the measured difference was typically a third of that, so a ranking of metals is the calculation's, and may not hold in real contacts. The 25 electron barriers that were calculated at 0.6 eV or less, with 1.5 eV or more for holes, were 0.5 eV too low on average. About a fifth of the library was added after this comparison: most of its magnets, ordered alloys and semimetals, every crystal of over 24 atoms, and those with Pr, Nd or a noble gas. Eleven electron barriers with those metals, seven of them Cr's, were then 0.77 eV off, or 0.43 without Cr on BN, which was 2.2 eV too low. Three more were stopped unfinished.", "properties": {"electron barrier": {"bar": "missed, with an error in a change of substrate of 0.63 eV, against a bar of 0.40 and 1.31 for predicting no change", "least_change_taken_as_resolved": "0.65 eV"}, "hole barrier": {"bar": "missed, with an error in a change of substrate of 0.80 eV, against a bar of 0.40 and 1.71 for predicting no change", "least_change_taken_as_resolved": "0.8 eV"}}, "failed": {"a barrier's change between two metals on one substrate": "an error of 0.44 eV, against a bar of 0.40 and 0.38 for predicting no change", "work of separation": "an error in a change of 1.04 J/m², against a bar of 0.45 and 0.54 for predicting no change"}}, "known_limit": "Against measurements of liquid metals on crystals with a gap, this method's works of separation did worse than predicting no change. They are those of ideal, clean faces, and can be many times the measured ones, above all on diamond, SiC and nitrides. Our DFT code often warns that a k-mesh, which is shifted off Γ, lacks the crystal's symmetry. For 107 bulk crystals with that warning, the HSE06 gaps were within 0.1 eV of VASP's. Its effect on the slabs is untested.", "warnings": ["Nothing tests how far the two crystals would react in time, or whether this interface could be grown. Other faces, endings or oxygen contents can give very different values."], "caution": "Some of these results are doubtful; see the notes after them.", "substrate": {"formula": "SiSe2", "space_group": "Ibam", "lattice_lengths_A": [6.008, 9.642, 5.851], "face": "(010)", "cells_in_the_ending": 1, "outer_planes_before_relaxing": "Se₂, Si₂ at 1.2 Å, Se₂ at 2.4 Å", "on_the_relaxed_bare_face": "each element's outermost atom lies at a depth of 0.0 Å for Se and 1.2 Å for Si", "hse06_gap_eV": 2.66, "r2scan_rvv10_gap_without_spin_orbit_coupling_eV": 2.04, "spin_orbit_coupling_included": true, "bare_ionisation_energy_eV": 6.22, "bare_electron_affinity_eV": 3.56}, "film": {"formula": "YNi2", "space_group": "Fd-3m", "lattice_lengths_A": [7.101, 7.101, 7.101], "face": "(111)", "cells_in_the_ending": 1, "outer_planes_before_relaxing": "Y, Ni at 0.5 Å, Y at 1.0 Å, Ni₃ at 2.6 Å", "on_the_relaxed_bare_face": "each element's outermost atom lies at a depth of 0.0 Å for Y and 2.3 Å for Ni", "note": "The lattice lengths are the unstrained crystal's, and the bare levels the strained film's.", "bare_work_function_eV": 3.03}, "fit": "5 cells of YNi₂(111) on 3 of SiSe₂(010), with [1-21] along [101], in 105.4 Å² and 162 atoms; the film is strained by +0.6% and −4.0% in the plane and +1.5% along its normal", "values": {"electron_barrier_eV": 0.57, "hole_barrier_eV": 2.09, "work_of_separation_J_per_m2": 2.31, "shortest_distance_across_A": 2.29, "interface_dipole_eV": -1.09}, "standard_errors": {}, "definitions": {"electron_barrier_eV": "The substrate's conduction edge less the Fermi level.", "hole_barrier_eV": "The Fermi level less the substrate's valence edge.", "work_of_separation_J_per_m2": "The energy to part the interface into two relaxed slabs, with the film still strained.", "shortest_distance_across_A": "The shortest distance between an atom of the substrate and one of the film.", "interface_dipole_eV": "How far joining raises the film's levels against the substrate's, from where a common vacuum level puts them."}, "search": ["the learned potential PET-MAD, with D3's dispersion, relaxed 30 placings of 3 pairs of endings, and has a work of separation of 2.39 J/m² for this one", "SiSe₂ ends, before relaxing and in one cell of its face, in Se₂, Si₂ at 1.2 Å, Se₂ at 2.4 Å", "YNi₂ ends, before relaxing and in one cell of its face, in Y, Ni at 0.5 Å, Y at 1.0 Å, Ni₃ at 2.6 Å"], "other_endings": ["in the same DFT with YNi₂ ending in Y, Ni₃ at 1.5 Å, which ranks 0.34 J/m² behind: electron barrier 1.01 eV, hole barrier 1.65 eV, dipole −1.89 eV and work of separation 1.84 J/m², with a bare work function of 2.68 eV for YNi₂ and Ni–Se nearest across (its joined cell's furthest atom, of Se, moved 2.43 Å; less sure, for a rearranged joined cell and the start of a reaction or of mixing)", "in the same DFT with YNi₂ ending in Ni, Y at 0.5 Å, Ni₃ at 2.0 Å, which ranks 0.43 J/m² behind: electron barrier 0.68 eV, hole barrier 1.98 eV, dipole −0.50 eV and work of separation 1.76 J/m², with a bare work function of 3.73 eV for YNi₂ and Ni–Si nearest across (its joined cell's furthest atom, of Se, moved 1.31 Å; less sure, for a rearranged joined cell and the start of a reaction or of mixing)"], "bonding": "shortest distance across 2.29 Å (Ni–Se, the film's atom first); contacts within 1.17 times their covalent radii and 0.7 Å of both atoms' shortest: Ni–Se 4.7 per nm² at 2.29–2.37 Å, Y–Se 21.8 per nm² at 2.73–3.21 Å, Y–Si 6.6 per nm² at 2.75–3.31 Å", "structure": {"cell_A": [[5.851, 6.008, 0.0], [-11.702, 6.008, 0.0], [0.0, 0.0, 44.8]], "symbols": "Se Se Si Si Se Se Se Se Si Si Se Se Se Se Si Si Se Se Se Se Si Si Se Se Se Se Si Si Se Se Se Se Si Si Se Se Se Se Si Si Se Se Se Se Si Si Se Se Se Se Si Si Se Se Se Se Si Si Se Se Se Se Si Si Se Se Se Se Si Si Se Se Ni Ni Ni Y Ni Y Ni Ni Ni Y Ni Y Ni Ni Ni Y Ni Y Ni Ni Ni Y Ni Y Ni Ni Ni Y Ni Y Ni Ni Ni Y Ni Y Ni Ni Ni Y Ni Y Ni Ni Ni Y Ni Y Ni Ni Ni Y Ni Y Ni Ni Ni Y Ni Y Ni Ni Ni Y Ni Y Ni Ni Ni Y Ni Y Ni Ni Ni Y Ni Y Ni Ni Ni Y Ni Y Ni Ni Ni Y Ni Y", "substrate_atoms": 72, "positions_from_the_learned_potential_A": [[-5.85, 10.27, 7.19], [-2.93, 7.78, 7.18], [-1.46, 9.02, 8.41], [-4.39, 9.02, 8.4], [-5.85, 7.75, 9.61], [-2.93, 10.29, 9.61], [-2.93, 7.29, 12.07], [-5.85, 10.73, 12.07], [-4.39, 6.01, 13.27], [-1.46, 6.01, 13.27], [-8.78, 4.73, 14.46], [-5.85, 7.29, 14.46], [-5.85, 10.29, 16.89], [-2.93, 7.73, 16.89], [-1.46, 9.01, 18.09], [-4.39, 9.01, 18.09], [-5.85, 7.73, 19.28], [-2.93, 10.29, 19.28], [-2.22, 7.8, 22.23], [-5.55, 9.91, 22.39], [-3.79, 5.03, 21.53], [-1.73, 5.44, 22.66], [-3.55, 9.4, 25.62], [-4.58, 5.67, 25.49], [-0.0, 4.27, 7.19], [-8.78, 7.78, 7.18], [-7.31, 9.02, 8.41], [1.46, 3.01, 8.4], [-0.0, 1.74, 9.61], [2.92, 4.28, 9.61], [-8.78, 7.29, 12.07], [-0.0, 4.73, 12.07], [-10.24, 6.01, 13.27], [-7.31, 6.01, 13.27], [2.93, 4.73, 14.46], [-0.0, 1.28, 14.46], [0.0, 4.29, 16.89], [-8.78, 7.73, 16.89], [-7.31, 9.01, 18.09], [1.46, 3.0, 18.09], [-0.0, 1.72, 19.28], [2.93, 4.29, 19.28], [-7.65, 5.28, 23.03], [0.25, 4.64, 21.63], [-3.97, 10.78, 23.7], [-0.78, 9.15, 23.48], [-7.28, 8.45, 25.66], [-10.48, 6.69, 24.82], [-5.85, 4.27, 7.19], [-2.93, 1.77, 7.18], [-1.46, 3.01, 8.41], [-4.39, 3.01, 8.4], [-0.0, 7.75, 9.61], [-2.93, 4.28, 9.61], [2.93, 7.29, 12.07], [-5.85, 4.73, 12.07], [1.46, 6.01, 13.27], [4.39, 6.01, 13.27], [-2.93, 4.73, 14.46], [0.0, 7.29, 14.46], [-5.85, 4.29, 16.89], [-2.93, 1.72, 16.89], [-1.46, 3.0, 18.09], [-4.39, 3.0, 18.09], [-0.0, 7.73, 19.28], [-2.93, 4.29, 19.28], [3.79, 6.66, 22.09], [-4.51, 2.95, 22.59], [2.0, 5.52, 22.88], [4.28, 4.9, 23.61], [-1.47, 2.91, 25.65], [0.55, 6.13, 25.58], [-3.8, 5.07, 37.61], [-2.04, 3.26, 37.62], [-1.46, 5.67, 37.6], [0.3, 3.86, 36.51], [-2.44, 4.64, 35.64], [-1.66, 1.83, 35.17], [-1.07, 4.23, 33.63], [0.68, 2.44, 33.62], [-3.42, 3.62, 33.62], [-1.64, 1.81, 32.08], [0.3, 3.8, 31.58], [-2.47, 4.56, 31.02], [1.64, 3.44, 29.51], [-0.15, 5.18, 29.57], [-0.73, 2.8, 29.57], [-2.39, 4.61, 27.8], [-8.56, 9.13, 27.52], [1.87, 3.58, 24.85], [-7.31, 8.67, 37.61], [-5.55, 6.86, 37.62], [-4.97, 9.27, 37.6], [-3.21, 7.47, 36.51], [-5.95, 8.24, 35.64], [-5.17, 5.44, 35.17], [-4.58, 7.83, 33.63], [-2.83, 6.04, 33.62], [-6.93, 7.23, 33.62], [-5.2, 5.47, 32.08], [-3.24, 7.42, 31.59], [-6.0, 8.21, 30.8], [-1.93, 6.96, 29.55], [-3.62, 8.81, 29.58], [-4.21, 6.31, 29.56], [-5.17, 7.81, 27.53], [-0.62, 6.61, 27.58], [-2.07, 6.94, 25.01], [-2.63, 9.87, 37.61], [-0.87, 8.06, 37.62], [-6.14, 4.47, 37.6], [-4.38, 2.66, 36.51], [-1.27, 9.45, 35.64], [-0.49, 6.64, 35.17], [-5.75, 3.03, 33.63], [1.85, 7.24, 33.62], [-2.25, 8.43, 33.62], [-0.5, 6.63, 32.09], [-4.4, 2.6, 31.61], [-1.28, 9.42, 31.03], [-3.07, 2.17, 29.55], [-4.82, 3.91, 29.57], [0.46, 7.57, 29.57], [-1.41, 9.09, 27.89], [-1.73, 1.7, 27.58], [-4.31, 2.8, 25.45], [0.88, 6.27, 37.61], [2.64, 4.46, 37.62], [3.23, 6.87, 37.6], [-6.72, 11.07, 36.51], [2.24, 5.84, 35.64], [-8.68, 9.04, 35.17], [3.61, 5.43, 33.63], [-6.34, 9.64, 33.62], [1.26, 4.82, 33.62], [-8.66, 9.02, 32.07], [-6.73, 11.03, 31.57], [2.25, 5.8, 31.03], [-5.41, 10.66, 29.46], [4.58, 6.38, 29.46], [-7.72, 10.06, 29.51], [2.06, 5.78, 27.89], [-4.02, 10.41, 27.63], [-6.6, 11.05, 26.58], [-0.29, 1.46, 37.61], [-10.23, 5.66, 37.62], [-9.65, 8.07, 37.6], [-7.89, 6.27, 36.51], [-10.63, 7.04, 35.64], [-4.0, 10.24, 35.17], [-9.26, 6.63, 33.63], [-7.51, 4.84, 33.62], [-11.61, 6.03, 33.62], [-4.04, 10.23, 32.08], [-7.9, 6.23, 31.57], [-10.62, 6.98, 30.94], [-6.6, 5.77, 29.42], [-8.3, 7.61, 29.45], [-8.89, 5.25, 29.52], [1.06, 1.44, 27.74], [-5.3, 5.01, 27.58], [-7.68, 5.78, 26.04]], "relaxed_positions_A": [[-5.85, 10.27, 7.19], [-2.93, 7.78, 7.18], [-1.46, 9.02, 8.41], [-4.39, 9.02, 8.4], [-5.85, 7.75, 9.61], [-2.93, 10.29, 9.61], [-2.93, 7.29, 12.07], [-5.85, 10.73, 12.07], [-4.39, 6.01, 13.27], [-1.46, 6.01, 13.27], [-8.78, 4.73, 14.46], [-5.85, 7.29, 14.46], [-5.85, 10.29, 16.89], [-2.93, 7.73, 16.89], [-1.46, 9.01, 18.09], [-4.39, 9.01, 18.09], [-5.85, 7.73, 19.28], [-2.93, 10.29, 19.28], [-2.22, 7.78, 22.19], [-5.61, 9.9, 22.42], [-3.8, 5.03, 21.61], [-1.67, 5.42, 22.65], [-3.56, 9.4, 25.62], [-4.66, 5.71, 25.44], [-0.0, 4.27, 7.19], [-8.78, 7.78, 7.18], [-7.31, 9.02, 8.41], [1.46, 3.01, 8.4], [-0.0, 1.74, 9.61], [2.92, 4.28, 9.61], [-8.78, 7.29, 12.07], [0.0, 4.73, 12.07], [-10.24, 6.01, 13.27], [-7.31, 6.01, 13.27], [2.93, 4.73, 14.46], [0.0, 1.28, 14.46], [0.0, 4.29, 16.89], [-8.78, 7.73, 16.89], [-7.31, 9.01, 18.09], [1.46, 3.0, 18.09], [0.0, 1.72, 19.28], [2.93, 4.29, 19.28], [-7.68, 5.26, 23.01], [0.24, 4.67, 21.5], [-4.01, 10.77, 23.72], [-0.82, 9.16, 23.48], [-7.33, 8.47, 25.62], [-10.53, 6.69, 24.79], [-5.85, 4.27, 7.19], [-2.93, 1.77, 7.18], [-1.46, 3.01, 8.41], [-4.39, 3.01, 8.4], [-0.0, 7.75, 9.61], [-2.93, 4.28, 9.61], [2.93, 7.29, 12.07], [-5.85, 4.73, 12.07], [1.46, 6.01, 13.27], [4.39, 6.01, 13.27], [-2.93, 4.73, 14.46], [0.0, 7.29, 14.46], [-5.85, 4.29, 16.89], [-2.93, 1.72, 16.89], [-1.46, 3.0, 18.09], [-4.39, 3.0, 18.09], [0.0, 7.73, 19.28], [-2.93, 4.29, 19.28], [3.75, 6.72, 22.07], [-4.5, 2.98, 22.63], [1.99, 5.51, 22.84], [4.24, 4.92, 23.58], [-1.44, 2.94, 25.65], [0.54, 6.21, 25.56], [-3.81, 5.07, 37.64], [-2.05, 3.27, 37.65], [-1.46, 5.68, 37.63], [0.29, 3.87, 36.53], [-2.45, 4.65, 35.66], [-1.67, 1.84, 35.2], [-1.07, 4.24, 33.65], [0.67, 2.44, 33.65], [-3.43, 3.63, 33.65], [-1.64, 1.82, 32.09], [0.3, 3.8, 31.6], [-2.48, 4.58, 31.03], [1.65, 3.45, 29.51], [-0.15, 5.18, 29.58], [-0.73, 2.8, 29.57], [-2.39, 4.59, 27.83], [-8.57, 9.13, 27.51], [1.83, 3.64, 24.86], [-7.32, 8.68, 37.64], [-5.56, 6.87, 37.65], [-4.97, 9.28, 37.63], [-3.22, 7.48, 36.53], [-5.96, 8.25, 35.66], [-5.18, 5.44, 35.2], [-4.59, 7.84, 33.65], [-2.84, 6.05, 33.65], [-6.94, 7.23, 33.65], [-5.21, 5.49, 32.08], [-3.25, 7.43, 31.61], [-6.01, 8.22, 30.76], [-1.94, 6.98, 29.55], [-3.63, 8.81, 29.57], [-4.22, 6.32, 29.56], [-5.22, 7.81, 27.51], [-0.64, 6.63, 27.57], [-2.08, 6.92, 25.01], [-2.64, 9.88, 37.64], [-0.88, 8.07, 37.65], [-6.14, 4.48, 37.63], [-4.39, 2.67, 36.53], [-1.28, 9.45, 35.66], [-0.5, 6.64, 35.2], [-5.76, 3.03, 33.65], [1.84, 7.25, 33.65], [-2.26, 8.44, 33.65], [-0.5, 6.64, 32.08], [-4.4, 2.61, 31.64], [-1.29, 9.43, 31.04], [-3.08, 2.18, 29.55], [-4.8, 3.9, 29.55], [0.46, 7.58, 29.58], [-1.4, 9.11, 27.9], [-1.76, 1.7, 27.58], [-4.3, 2.85, 25.51], [0.87, 6.28, 37.64], [2.63, 4.47, 37.65], [3.22, 6.88, 37.63], [-6.73, 11.08, 36.53], [2.23, 5.85, 35.66], [-8.69, 9.05, 35.2], [3.61, 5.44, 33.65], [-6.35, 9.65, 33.65], [1.25, 4.83, 33.65], [-8.66, 9.01, 32.08], [-6.74, 11.04, 31.59], [2.26, 5.8, 31.03], [-5.42, 10.68, 29.45], [4.57, 6.38, 29.44], [-7.72, 10.08, 29.5], [2.04, 5.79, 27.89], [-4.02, 10.38, 27.64], [-6.62, 11.03, 26.64], [-0.3, 1.47, 37.64], [-10.24, 5.67, 37.65], [-9.65, 8.08, 37.63], [-7.9, 6.27, 36.53], [-10.64, 7.05, 35.66], [-4.01, 10.25, 35.2], [-9.27, 6.64, 33.65], [-7.52, 4.85, 33.65], [-11.62, 6.03, 33.65], [-4.06, 10.23, 32.08], [-7.91, 6.22, 31.59], [-10.62, 7.0, 30.9], [-6.6, 5.77, 29.4], [-8.29, 7.59, 29.39], [-8.88, 5.25, 29.5], [1.03, 1.5, 27.69], [-5.28, 5.01, 27.57], [-7.7, 5.79, 26.02]], "largest_force_eV_per_A": 0.044}, "notes_on_the_results": {"warnings": ["The joined cell has rearranged, moving an atom of Se in SiSe₂ by 3.1 Å and an atom of Y in YNi₂ by 2.6 Å, and another search could end elsewhere.", "The crystals have begun to react or mix, and the values include that. These atoms have lost at least half of their shortest bonds to their own crystal, and are bonded to the other: 3 Si of SiSe₂ (from Se to Y), 5 Se of SiSe₂ (from Si to Ni), 1 Se of SiSe₂ (from Si to Y), 1 Y of YNi₂ (from Ni to Si) and 2 Y of YNi₂ (from Ni to Se).", "Alone, the slab of YNi₂ has rearranged, moving an atom of Y by 2.8 Å. Its bare levels are that slab's, and the work is measured against it."]}, "run_times": ["structure search with the learned potential PET-MAD and D3 (162 atoms): 486 s on 16 vCPUs (AMD EPYC).", "r²SCAN+rVV10 potentials and edges of a bulk crystal in our DFT code (6 atoms): 6 s on 16 vCPUs (AMD EPYC).", "HSE06 band edges of a bulk crystal in our DFT code (6 atoms): 11 s on 16 vCPUs (AMD EPYC).", "r²SCAN+rVV10 relaxation of a slab in our DFT code, 7 runs (72 to 162 atoms): 36 to 851 s each on 16 vCPUs (AMD EPYC, Intel Xeon).", "r²SCAN+rVV10 single point of a slab in our DFT code, 3 runs (162 atoms): 219 to 347 s each on 60 vCPUs (AMD EPYC, Intel Xeon).", "r²SCAN+rVV10 single point of a slab in our DFT code, 4 runs (72 to 90 atoms): 127 to 296 s each on 16 vCPUs (AMD EPYC, Intel Xeon)."]}